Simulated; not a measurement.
{"material": "P6₃/mmc Pm(0001) on Pnma LaLuO₃(111)", "family": "metals on semiconductors and insulators", "design": {"substrate": "LaLuO3", "film": "Pm", "fit": 1}, "method": "One abrupt interface between two stoichiometric slabs in vacuum, at 0 K, with the film strained to the substrate. Indices are on the axes of each space group's standard setting. Each crystal was relaxed beforehand in r²SCAN+rVV10 in VASP. The learned potential PET-MAD ranked its faces and endings, and with D3 chose the arrangement, and but for magnetic metals and some other magnets set the film's thinning and inner displacements and each slab's far face, which DFT holds as they are. r²SCAN+rVV10 in our DFT code (PAW, 480 eV, dipole correction) relaxed up to 6 Å on each side of the interface, and the same atoms of each slab alone, for up to three pairs of endings. The values are those of the pair with the highest work of separation less the cost of its two cuts, which is the potential's less what the bare slabs gain in DFT. Band edges are those of the unstrained bulk crystals in HSE06, plus any spin–orbit shift from r²SCAN in VASP, lined up by the atoms' potentials in each slab's middle, and followed to the interface along any field there.", "check_against_measurements": {"summary": "The barriers were compared with published measurements on 249 pairs, whatever face was measured and with a pair's two barriers related by its measured gap, and were 0.45 eV off for electrons and 0.53 for holes (root mean square), with the largest misses on wide gaps. Their differences between two substrates under one metal beat predicting none, though for electrons only narrowly without the gaps of over 5 eV, but those between two metals on one substrate didn't: they were 0.44 eV off against 0.38, though 70% of those measured at 0.2 eV or more had the right sign. The works were compared with those of 62 pairs, mostly from liquid drops on ceramics or glass and then raised by 28% (the median by which the solid metals' calculated surface energies exceed their liquids' measured surface tensions), and were 0.76 J/m² too high on average, most of all on nitrides, SiC and diamond, and their differences were worse than predicting none (1.04 against 0.54 J/m²). The dipole is unchecked. Where two metals' barriers were calculated to differ by 0.65 eV or more, the measured difference was typically a third of that, so a ranking of metals is the calculation's, and may not hold in real contacts. The 25 electron barriers that were calculated at 0.6 eV or less, with 1.5 eV or more for holes, were 0.5 eV too low on average. About a fifth of the library was added after this comparison: most of its magnets, ordered alloys and semimetals, every crystal of over 24 atoms, and those with Pr, Nd or a noble gas. Eleven electron barriers with those metals, seven of them Cr's, were then 0.77 eV off, or 0.43 without Cr on BN, which was 2.2 eV too low. Three more were stopped unfinished.", "properties": {"electron barrier": {"bar": "missed, with an error in a change of substrate of 0.63 eV, against a bar of 0.40 and 1.31 for predicting no change", "least_change_taken_as_resolved": "0.65 eV"}, "hole barrier": {"bar": "missed, with an error in a change of substrate of 0.80 eV, against a bar of 0.40 and 1.71 for predicting no change", "least_change_taken_as_resolved": "0.8 eV"}}, "failed": {"a barrier's change between two metals on one substrate": "an error of 0.44 eV, against a bar of 0.40 and 0.38 for predicting no change", "work of separation": "an error in a change of 1.04 J/m², against a bar of 0.45 and 0.54 for predicting no change"}}, "known_limit": "Against measurements of liquid metals on crystals with a gap, this method's works of separation did worse than predicting no change. They are those of ideal, clean faces, and can be many times the measured ones, above all on diamond, SiC and nitrides. Where our DFT code holds a lanthanide's 4f shell in the core, it uses pslibrary's PAW files with an added f projector. That projector was set by agreement with VASP, so a repeat in VASP isn't wholly independent.", "warnings": ["The 4f electrons of Pm and Lu are held in the core, as for a trivalent atom, by pslibrary's PAW files with an added f projector that was set by agreement with VASP.", "Nothing tests how far the two crystals would react in time, or whether this interface could be grown. Other faces, endings or oxygen contents can give very different values."], "caution": "Some of these results are doubtful; see the notes after them.", "substrate": {"formula": "LaLuO3", "space_group": "Pnma", "lattice_lengths_A": [5.956, 8.295, 5.778], "face": "(111)", "cells_in_the_ending": 1, "outer_planes_before_relaxing": "La, O at 0.4 Å, Lu₂O₂ at 1.0 Å, O₂ at 1.3 Å (the cut goes through a plane of La₂O, and leaves it partly filled, with La)", "on_the_relaxed_bare_face": "each element's outermost atom lies at a depth of 0.0 Å for La, 0.2 Å for O and 0.6 Å for Lu", "hse06_gap_eV": 6.56, "r2scan_rvv10_gap_without_spin_orbit_coupling_eV": 5.11, "spin_orbit_coupling_included": true, "bare_ionisation_energy_eV": 5.38, "bare_electron_affinity_eV": -1.18}, "film": {"formula": "Pm", "space_group": "P6_3/mmc", "lattice_lengths_A": [3.66, 3.66, 11.747], "face": "(0001)", "cells_in_the_ending": 1, "outer_planes_before_relaxing": "Pm, Pm at 2.9 Å", "note": "The lattice lengths are the unstrained crystal's, and the bare levels the strained film's.", "bare_work_function_eV": 3.33}, "fit": "13 cells of Pm(0001) on 2 of LaLuO₃(111), with [5-4-10] along [01-1], in 153.9 Å² and 252 atoms; the film is strained by +4.4% and −2.3% in the plane and −1.1% along its normal", "values": {"electron_barrier_eV": 2.09, "hole_barrier_eV": 4.47, "work_of_separation_J_per_m2": 1.65, "shortest_distance_across_A": 2.26, "interface_dipole_eV": 2.42}, "standard_errors": {"work_of_separation_J_per_m2": 0.08, "electron_barrier_eV": 0.05, "hole_barrier_eV": 0.05, "interface_dipole_eV": 0.04}, "definitions": {"electron_barrier_eV": "The substrate's conduction edge less the Fermi level.", "hole_barrier_eV": "The Fermi level less the substrate's valence edge.", "work_of_separation_J_per_m2": "The energy to part the interface into two relaxed slabs, with the film still strained.", "shortest_distance_across_A": "The shortest distance between an atom of the substrate and one of the film.", "interface_dipole_eV": "How far joining raises the film's levels against the substrate's, from where a common vacuum level puts them.", "standard_errors": "Rough allowances for tied endings, a field in a slab, charge in r²SCAN's bands or a semimetal's gap on the k-mesh. They aren't statistical, and leave out the method's own error."}, "search": ["the learned potential PET-MAD, with D3's dispersion, relaxed 32 placings of 2 pairs of endings, and has a work of separation of 1.56 J/m² for this one", "LaLuO₃ ends, before relaxing and in one cell of its face, in La, O at 0.4 Å, Lu₂O₂ at 1.0 Å, O₂ at 1.3 Å (the cut goes through a plane of La₂O, and leaves it partly filled, with La)", "Pm ends, before relaxing and in one cell of its face, in Pm, Pm at 2.9 Å", "the potential has no spin, and was given La in place of Pm"], "other_endings": ["in the same DFT with LaLuO₃ ending in LaO, O₂ at 0.4 Å, Lu₂O at 0.8 Å, O at 1.0 Å (the cut goes through a plane of La₂O, and leaves it partly filled, with LaO), which ranks 0.16 J/m² behind: electron barrier 1.99 eV, hole barrier 4.56 eV, dipole +2.35 eV and work of separation 1.49 J/m², with a bare ionisation energy of 5.55 eV for LaLuO₃ and Pm–O nearest across (its joined cell's furthest atom, of Pm, moved 3.10 Å; less sure, for a field in a slab, a rearranged joined cell, a slab that may have changed form and an unsettled relaxation)", "another pair of endings ties with the first, in this ranking or in the potential's alone, so its values could have come first"], "bonding": "shortest distance across 2.26 Å (Pm–O, the film's atom first); contacts within 1.17 times their covalent radii and 0.7 Å of both atoms' shortest: Pm–O 11.0 per nm² at 2.26–2.88 Å, Pm–La 1.9 per nm² at 3.20–3.75 Å, Pm–Lu 2.6 per nm² at 3.31–3.89 Å", "structure": {"cell_A": [[4.023, 9.274, 0.0], [-12.573, 9.274, 0.0], [0.0, 0.0, 43.2]], "symbols": "La O O O Lu Lu O O O La La O O O Lu Lu O O O La La O O O Lu Lu O O O La La O O O Lu Lu O O O La La O O O Lu Lu O O O La La O O O Lu Lu O O O La La O O O Lu Lu O O O La La O O O Lu Lu O O O La La O O O Lu Lu O O O La La O O O Lu Lu O O O La La O O O Lu Lu O O O La La O O O Lu Lu O O O La La O O O Lu Lu O O O La La O O O Lu Lu O O O La La O O O Lu Lu O O O La La O O O Lu Lu O O O La La O O O Lu Lu O O O La La O O O Lu Lu O O O La La O O O Lu Lu O O O La La O O O Lu Lu O O O La Pm Pm Pm Pm Pm Pm Pm Pm Pm Pm Pm Pm Pm Pm Pm Pm Pm Pm Pm Pm Pm Pm Pm Pm Pm Pm Pm Pm Pm Pm Pm Pm Pm Pm Pm Pm Pm Pm Pm Pm Pm Pm Pm Pm Pm Pm Pm Pm Pm Pm Pm Pm", "substrate_atoms": 200, "positions_from_the_learned_potential_A": [[-2.27, 2.88, 7.28], [-2.73, 8.64, 7.31], [-5.21, 7.12, 7.79], [-3.93, 4.27, 7.7], [3.58, 9.2, 7.87], [-0.85, 9.36, 7.95], [-1.02, 4.93, 7.98], [-0.38, 2.06, 8.2], [1.29, 9.74, 7.64], [-2.94, 6.39, 8.32], [1.19, 6.41, 8.62], [-1.24, 10.89, 9.22], [-0.8, 7.79, 9.31], [1.59, 4.42, 9.72], [-4.7, 3.66, 9.61], [-0.41, 3.66, 9.67], [-2.55, 3.01, 9.88], [-4.47, 8.96, 9.96], [-3.94, 5.67, 10.37], [1.77, 10.16, 10.78], [-2.54, 10.08, 10.95], [1.56, 7.12, 10.88], [-0.77, 5.24, 11.22], [-0.01, 2.32, 11.33], [-0.5, 7.39, 11.5], [-4.66, 7.39, 11.49], [-0.98, 12.52, 11.79], [-0.21, 9.55, 11.88], [-2.58, 7.76, 12.11], [1.49, 4.76, 12.23], [-2.8, 4.67, 12.29], [2.97, 9.14, 12.72], [-5.03, 6.03, 13.17], [-2.46, 2.51, 13.22], [-0.38, 1.85, 13.39], [-0.5, 11.13, 13.39], [-2.57, 10.47, 13.56], [0.0, 6.95, 13.61], [0.29, 3.84, 14.06], [-2.25, 8.28, 14.45], [1.79, 8.23, 14.55], [-2.46, 5.3, 14.62], [-0.77, 12.68, 14.93], [0.0, 9.75, 15.01], [-4.53, 5.56, 15.25], [-0.38, 5.56, 15.25], [-0.76, 1.38, 15.48], [-4.26, 7.72, 15.57], [1.7, 5.82, 15.87], [-2.54, 2.9, 15.94], [-2.78, 12.12, 16.04], [-1.05, 7.29, 16.43], [-0.76, 4.18, 16.88], [-2.46, 9.93, 16.93], [-0.38, 9.27, 17.1], [3.77, 9.27, 17.1], [1.7, 8.62, 17.27], [-4.02, 5.1, 17.32], [0.29, 11.26, 17.77], [2.02, 6.43, 18.16], [-2.24, 6.38, 18.26], [-2.46, 12.72, 18.33], [-0.52, 1.55, 18.63], [-4.02, 7.89, 18.72], [-0.25, 3.71, 18.95], [-4.4, 3.71, 18.95], [-0.76, 8.8, 19.19], [0.01, 5.87, 19.27], [-2.32, 3.97, 19.58], [-2.54, 10.32, 19.65], [1.47, 10.27, 19.72], [-5.07, 5.41, 20.21], [-0.74, 11.57, 20.62], [1.81, 8.09, 20.67], [-4.42, 7.41, 20.8], [-0.26, 7.43, 20.8], [-2.33, 6.77, 21.01], [0.19, 3.3, 21.05], [-3.72, 9.37, 21.53], [-1.98, 4.6, 21.85], [-2.28, 13.77, 22.01], [1.81, 10.82, 22.1], [-0.58, 8.92, 22.37], [0.27, 6.08, 22.49], [-0.29, 11.07, 22.69], [-0.15, 1.83, 22.58], [-4.74, 6.98, 22.99], [-3.84, 3.87, 23.24], [-2.35, 11.45, 23.18], [1.68, 8.46, 23.44], [-2.6, 8.36, 23.45], [-0.56, 3.6, 23.83], [-0.35, 0.65, 24.5], [-2.21, 6.15, 24.09], [-0.19, 5.62, 24.57], [-4.24, 5.5, 24.54], [2.0, 4.99, 24.61], [0.4, 10.28, 24.68], [0.63, 7.47, 25.3], [-2.8, 12.06, 25.37], [-6.55, 12.15, 7.28], [-11.03, 8.64, 7.31], [3.09, 7.12, 7.79], [-8.2, 13.55, 7.7], [-4.72, 9.2, 7.87], [-9.15, 9.36, 7.95], [-5.29, 14.21, 7.98], [-4.66, 11.34, 8.2], [-7.01, 9.74, 7.64], [-7.21, 15.66, 8.32], [-7.11, 6.41, 8.62], [-9.54, 10.89, 9.22], [-9.1, 7.79, 9.31], [-2.68, 13.7, 9.72], [-8.97, 12.94, 9.61], [-4.69, 12.94, 9.67], [-6.83, 12.28, 9.88], [3.83, 8.96, 9.96], [-8.21, 14.94, 10.37], [-6.52, 10.16, 10.78], [-10.84, 10.08, 10.95], [-6.73, 7.12, 10.88], [-5.05, 14.51, 11.22], [-4.28, 11.6, 11.33], [-8.8, 7.39, 11.5], [-8.94, 16.67, 11.49], [-9.27, 12.52, 11.79], [-8.51, 9.55, 11.88], [-6.85, 17.03, 12.11], [-2.78, 14.03, 12.23], [-7.07, 13.95, 12.29], [-5.32, 9.14, 12.72], [-9.31, 15.3, 13.17], [-6.73, 11.78, 13.22], [-4.65, 11.13, 13.39], [-8.8, 11.13, 13.39], [-10.87, 10.47, 13.56], [-8.3, 6.95, 13.61], [-3.98, 13.11, 14.06], [-10.55, 8.28, 14.45], [-6.51, 8.23, 14.55], [-6.73, 14.58, 14.62], [-9.07, 12.68, 14.93], [-8.3, 9.75, 15.01], [-8.8, 14.84, 15.25], [-4.65, 14.84, 15.25], [-5.03, 10.66, 15.48], [-8.54, 17.0, 15.57], [-6.59, 5.82, 15.87], [-6.82, 12.17, 15.94], [-11.08, 12.12, 16.04], [-9.35, 7.29, 16.43], [-5.03, 13.45, 16.88], [-10.76, 9.93, 16.93], [-8.68, 9.27, 17.1], [-4.53, 9.27, 17.1], [-6.59, 8.62, 17.27], [-8.3, 14.37, 17.32], [-8.01, 11.26, 17.77], [-6.28, 6.43, 18.16], [-6.51, 15.65, 18.26], [-10.76, 12.72, 18.33], [-4.79, 10.82, 18.63], [-8.3, 17.17, 18.72], [-4.53, 12.98, 18.95], [-8.68, 12.98, 18.95], [-9.06, 8.8, 19.19], [-4.26, 15.14, 19.27], [-6.59, 13.24, 19.58], [-10.84, 10.32, 19.65], [-6.82, 10.26, 19.71], [-9.34, 14.68, 20.21], [-8.98, 11.55, 20.58], [-6.47, 8.1, 20.67], [-8.7, 16.68, 20.79], [-8.53, 7.41, 20.8], [-6.6, 16.06, 20.95], [-4.09, 12.54, 21.06], [-12.01, 9.38, 21.5], [-6.24, 13.91, 21.85], [1.96, 4.54, 22.0], [-6.49, 10.74, 22.19], [-8.8, 8.93, 22.38], [-8.01, 6.04, 22.45], [-8.58, 11.08, 22.64], [-4.44, 11.09, 22.61], [-9.0, 16.32, 22.96], [-8.1, 13.14, 23.3], [-10.64, 11.47, 23.05], [-6.56, 8.44, 23.46], [-10.84, 8.44, 23.39], [-4.9, 12.83, 23.91], [-4.63, 9.88, 24.5], [-6.46, 15.47, 23.87], [-4.51, 14.92, 24.56], [-8.45, 14.9, 24.47], [-6.37, 4.99, 24.59], [-8.46, 10.58, 24.84], [-7.76, 7.53, 25.26], [-10.6, 12.02, 25.31], [-0.11, 4.47, 35.92], [-0.55, 2.23, 33.16], [-2.56, 4.12, 30.64], [-2.06, 2.57, 25.26], [-1.12, 8.04, 35.92], [-1.55, 5.79, 33.16], [-3.68, 7.62, 30.03], [-2.5, 6.17, 27.58], [1.4, 10.89, 35.92], [0.96, 8.65, 33.16], [-1.35, 10.53, 29.78], [-0.27, 9.13, 26.68], [-4.64, 8.75, 35.92], [-5.08, 6.51, 33.16], [-6.99, 8.89, 29.93], [-6.48, 6.34, 27.13], [-2.13, 11.61, 35.92], [-2.56, 9.36, 33.16], [-4.25, 11.15, 30.75], [-4.43, 9.33, 26.89], [-3.63, 5.19, 35.92], [-0.05, 12.21, 33.16], [-5.94, 5.03, 30.3], [-4.02, 3.47, 27.98], [-5.65, 12.32, 35.92], [-6.08, 10.07, 33.16], [-7.23, 12.07, 29.92], [-6.59, 11.93, 25.34], [-7.15, 5.9, 35.92], [-3.57, 12.93, 33.16], [-5.19, 15.21, 30.2], [-4.22, 12.7, 28.13], [-9.17, 13.03, 35.92], [-9.6, 10.79, 33.16], [-0.3, 3.49, 28.59], [-9.95, 11.98, 28.7], [-6.65, 15.89, 35.92], [-7.09, 13.64, 33.16], [-8.99, 15.61, 30.13], [-7.07, 15.1, 27.76], [-8.16, 9.47, 35.92], [-8.6, 7.22, 33.16], [-10.77, 9.24, 30.1], [-8.67, 9.11, 26.76], [2.4, 7.33, 35.92], [1.97, 5.08, 33.16], [0.01, 7.0, 30.07], [1.91, 6.19, 27.08], [-11.68, 10.18, 35.92], [-8.09, 17.21, 33.16], [2.02, 9.76, 29.66], [-8.48, 18.5, 26.84]], "relaxed_positions_A": [[-2.27, 2.88, 7.28], [-2.73, 8.64, 7.31], [-5.21, 7.12, 7.79], [-3.93, 4.27, 7.7], [3.58, 9.2, 7.87], [-0.85, 9.36, 7.95], [-1.02, 4.93, 7.98], [-0.38, 2.06, 8.2], [1.29, 9.74, 7.64], [-2.94, 6.39, 8.32], [1.19, 6.41, 8.62], [-1.24, 10.89, 9.22], [-0.8, 7.79, 9.31], [1.59, 4.42, 9.72], [-4.7, 3.66, 9.61], [-0.41, 3.66, 9.67], [-2.55, 3.01, 9.88], [-4.47, 8.96, 9.96], [-3.94, 5.67, 10.37], [1.77, 10.16, 10.78], [-2.54, 10.08, 10.95], [1.56, 7.12, 10.88], [-0.77, 5.24, 11.22], [-0.01, 2.32, 11.33], [-0.5, 7.39, 11.5], [-4.66, 7.39, 11.49], [-0.98, 12.52, 11.79], [-0.21, 9.55, 11.88], [-2.58, 7.76, 12.11], [1.49, 4.76, 12.23], [-2.8, 4.67, 12.29], [2.97, 9.14, 12.72], [-5.03, 6.03, 13.17], [-2.46, 2.51, 13.22], [-0.38, 1.85, 13.39], [-0.5, 11.13, 13.39], [-2.57, 10.47, 13.56], [0.0, 6.95, 13.61], [0.29, 3.84, 14.06], [-2.25, 8.28, 14.45], [1.79, 8.23, 14.55], [-2.46, 5.3, 14.62], [-0.77, 12.68, 14.93], [0.0, 9.75, 15.01], [-4.53, 5.56, 15.25], [-0.38, 5.56, 15.25], [-0.76, 1.38, 15.48], [-4.26, 7.72, 15.57], [1.7, 5.82, 15.87], [-2.54, 2.9, 15.94], [-2.78, 12.12, 16.04], [-1.05, 7.29, 16.43], [-0.76, 4.18, 16.88], [-2.46, 9.93, 16.93], [-0.38, 9.27, 17.1], [3.77, 9.27, 17.1], [1.7, 8.62, 17.27], [-4.02, 5.1, 17.32], [0.29, 11.26, 17.77], [2.02, 6.43, 18.16], [-2.24, 6.38, 18.26], [-2.46, 12.72, 18.33], [-0.52, 1.55, 18.63], [-4.02, 7.89, 18.72], [-0.25, 3.71, 18.95], [-4.4, 3.71, 18.95], [-0.76, 8.8, 19.19], [0.01, 5.87, 19.27], [-2.32, 3.97, 19.58], [-2.54, 10.32, 19.65], [1.49, 10.27, 19.76], [-5.06, 5.42, 20.17], [-0.74, 11.59, 20.6], [1.81, 8.08, 20.62], [-4.41, 7.41, 20.8], [-0.26, 7.42, 20.81], [-2.32, 6.75, 20.91], [0.31, 3.18, 20.98], [-3.74, 9.38, 21.5], [-2.0, 4.59, 21.84], [-2.28, 13.77, 21.98], [1.82, 10.88, 22.08], [-0.61, 8.93, 22.33], [0.3, 6.08, 22.46], [-0.31, 11.06, 22.67], [-0.09, 1.82, 22.63], [-4.72, 6.97, 22.92], [-3.89, 3.9, 23.11], [-2.34, 11.43, 23.25], [1.68, 8.46, 23.43], [-2.61, 8.4, 23.52], [-0.67, 3.65, 23.66], [-0.54, 0.56, 24.39], [-2.19, 6.19, 24.23], [-0.12, 5.57, 24.51], [-4.25, 5.51, 24.44], [1.99, 4.93, 24.61], [0.41, 10.25, 24.61], [0.67, 7.42, 25.33], [-2.57, 12.13, 25.52], [-6.55, 12.15, 7.28], [-11.03, 8.64, 7.31], [3.09, 7.12, 7.79], [-8.2, 13.55, 7.7], [-4.72, 9.2, 7.87], [-9.15, 9.36, 7.95], [-5.29, 14.21, 7.98], [-4.66, 11.34, 8.2], [-7.01, 9.74, 7.64], [-7.21, 15.66, 8.32], [-7.11, 6.41, 8.62], [-9.54, 10.89, 9.22], [-9.1, 7.79, 9.31], [-2.68, 13.7, 9.72], [-8.97, 12.94, 9.61], [-4.69, 12.94, 9.67], [-6.83, 12.28, 9.88], [3.83, 8.96, 9.96], [-8.21, 14.94, 10.37], [-6.52, 10.16, 10.78], [-10.84, 10.08, 10.95], [-6.73, 7.12, 10.88], [-5.05, 14.51, 11.22], [-4.28, 11.6, 11.33], [-8.8, 7.39, 11.5], [-8.94, 16.67, 11.49], [-9.27, 12.52, 11.79], [-8.51, 9.55, 11.88], [-6.85, 17.03, 12.11], [-2.78, 14.03, 12.23], [-7.07, 13.95, 12.29], [-5.32, 9.14, 12.72], [-9.31, 15.3, 13.17], [-6.73, 11.78, 13.22], [-4.65, 11.13, 13.39], [-8.8, 11.13, 13.39], [-10.87, 10.47, 13.56], [-8.3, 6.95, 13.61], [-3.98, 13.11, 14.06], [-10.55, 8.28, 14.45], [-6.51, 8.23, 14.55], [-6.73, 14.58, 14.62], [-9.07, 12.68, 14.93], [-8.3, 9.75, 15.01], [-8.8, 14.84, 15.25], [-4.65, 14.84, 15.25], [-5.03, 10.66, 15.48], [-8.54, 17.0, 15.57], [-6.59, 5.82, 15.87], [-6.82, 12.17, 15.94], [-11.08, 12.12, 16.04], [-9.35, 7.29, 16.43], [-5.03, 13.45, 16.88], [-10.76, 9.93, 16.93], [-8.68, 9.27, 17.1], [-4.53, 9.27, 17.1], [-6.59, 8.62, 17.27], [-8.3, 14.37, 17.32], [-8.01, 11.26, 17.77], [-6.28, 6.43, 18.16], [-6.51, 15.65, 18.26], [-10.76, 12.72, 18.33], [-4.79, 10.82, 18.63], [-8.3, 17.17, 18.72], [-4.53, 12.98, 18.95], [-8.68, 12.98, 18.95], [-9.06, 8.8, 19.19], [-4.26, 15.14, 19.27], [-6.59, 13.24, 19.58], [-10.84, 10.32, 19.65], [-6.81, 10.26, 19.77], [-9.35, 14.69, 20.16], [-9.03, 11.57, 20.62], [-6.48, 8.07, 20.62], [-8.69, 16.68, 20.8], [-8.54, 7.42, 20.83], [-6.6, 16.03, 20.9], [-4.04, 12.49, 21.02], [-12.0, 9.37, 21.49], [-6.25, 13.87, 21.85], [2.01, 4.48, 21.98], [-6.5, 10.81, 22.14], [-8.82, 8.92, 22.42], [-8.05, 6.02, 22.42], [-8.58, 11.06, 22.7], [-4.42, 11.09, 22.64], [-9.03, 16.25, 22.9], [-8.24, 13.21, 23.04], [-10.62, 11.41, 23.32], [-6.52, 8.45, 23.5], [-10.89, 8.39, 23.48], [-4.95, 12.85, 23.83], [-4.76, 9.89, 24.46], [-6.48, 15.42, 23.96], [-4.47, 14.9, 24.52], [-8.49, 14.84, 24.38], [-6.35, 5.03, 24.51], [-8.16, 10.57, 24.89], [-7.72, 7.49, 25.26], [-10.27, 12.09, 25.62], [-0.63, 5.04, 35.85], [-1.07, 2.79, 33.09], [-2.26, 4.46, 30.51], [-2.08, 2.57, 25.08], [-1.64, 8.6, 35.85], [-2.08, 6.36, 33.09], [-3.64, 7.69, 30.27], [-2.46, 6.37, 27.1], [0.87, 11.46, 35.85], [0.44, 9.21, 33.09], [-1.53, 10.46, 29.83], [-0.13, 9.21, 26.61], [-5.16, 9.32, 35.85], [-5.6, 7.07, 33.09], [-6.87, 8.74, 29.77], [-6.33, 6.32, 27.02], [-2.65, 12.17, 35.85], [-3.08, 9.93, 33.09], [-4.61, 11.13, 30.48], [-4.23, 9.34, 26.9], [-4.16, 5.75, 35.85], [-0.57, 12.78, 33.09], [-5.98, 4.87, 30.35], [-3.92, 3.41, 27.95], [-6.17, 12.89, 35.85], [-6.6, 10.64, 33.09], [-7.65, 12.46, 29.44], [-6.32, 11.87, 25.4], [-7.68, 6.46, 35.85], [-4.09, 13.49, 33.09], [-5.29, 15.34, 30.2], [-4.35, 12.94, 28.05], [-9.69, 13.6, 35.85], [-10.12, 11.35, 33.09], [-0.52, 3.47, 28.0], [-10.86, 13.09, 30.02], [-7.17, 16.45, 35.85], [-7.61, 14.21, 33.09], [-8.95, 15.98, 30.32], [-7.04, 15.41, 27.4], [-8.68, 10.03, 35.85], [-9.12, 7.79, 33.09], [-10.66, 9.49, 29.83], [-8.63, 9.05, 26.65], [1.88, 7.89, 35.85], [1.44, 5.64, 33.09], [-0.09, 7.13, 29.99], [1.97, 6.27, 27.05], [-12.2, 10.75, 35.85], [-8.61, 17.77, 33.09], [2.17, 10.04, 29.75], [-8.57, 18.58, 26.68]], "largest_force_eV_per_A": 0.351}, "notes_on_the_results": {"warnings": ["The slab of LaLuO₃ carries a field, by which its levels are put 0.13 eV lower at the interface than in its middle. The values are less sure for that.", "LaLuO₃'s bare levels, and so the dipole, are those of its partly filled plane, and may be far from a real surface's. So may the line-up, where the crystals hardly bond.", "The joined cell has rearranged, moving an atom of Pm in Pm by 3.3 Å, and another search could end elsewhere.", "Alone, the slab of LaLuO₃ has rearranged, moving an atom of O by 1.2 Å. Its bare levels are that slab's, and the work is measured against it.", "In the joined cell, through much of the slab of Pm, some distances between neighbours have changed by about 0.5 Å beyond any strain, so it may no longer have the structure that is named.", "Relaxation hadn't settled in the joined cell (0.35 eV/Å)."]}, "run_times": ["structure search with the learned potential PET-MAD and D3 (252 atoms): 1,265 s on 16 vCPUs (AMD EPYC).", "r²SCAN+rVV10 potentials and edges of a bulk crystal in our DFT code (20 atoms): 13 s on 16 vCPUs (AMD EPYC).", "HSE06 band edges of a bulk crystal in our DFT code (20 atoms): 108 s on 60 vCPUs (AMD EPYC).", "r²SCAN+rVV10 relaxation of a slab in our DFT code, 6 runs (252 atoms): 7,495 to 14,136 s each on 60 vCPUs (Intel Xeon).", "r²SCAN+rVV10 single point of a slab in our DFT code, 2 runs (252 atoms): 5,327 to 5,893 s each on 60 vCPUs (Intel Xeon).", "r²SCAN+rVV10 relaxation of a slab in our DFT code, 2 runs (200 atoms): 4,019 to 4,754 s each on 16 vCPUs (AMD EPYC, Intel Xeon).", "r²SCAN+rVV10 single point of a slab in our DFT code, 2 runs (200 atoms): 2,030 to 2,085 s each on 16 vCPUs (AMD EPYC).", "r²SCAN+rVV10 relaxation of a slab in our DFT code (52 atoms): 432 s on 16 vCPUs (AMD EPYC).", "r²SCAN+rVV10 single point of a slab in our DFT code (52 atoms): 63 s on 16 vCPUs (AMD EPYC)."]}